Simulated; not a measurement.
{"series": "Thermal ALD on δ-Ni₂Si(100) from NiCp2", "what_changes": "the co-reactant", "about": "These values are gathered from the members' own records, and the series may have further members that aren't given here. A pair of members is compared in the methods that have both. The methods disagree on it if two put it in opposite orders, each by more than any stated margin, and it's otherwise too close to tell if one is within that margin. Signs are counted likewise. A percentage is null where the mean size is within the margin. Agreement between methods doesn't show that they're right.", "quantities": [{"quantity": "the lowest temperature at which the film grows, limited or not, in K", "methods_and_checks": ["Our own mean-field simulations of thermal ALD on one face of the film, every 25 °C from 50 to 650 °C, with rate constants from plane-wave DFT: rev-vdW-DF2's structures and vibrations, and each functional's single points. Doses are 10 Pa of the precursor for 2 s and 100 Pa of each co-reactant for 10 s. optB88-vdW is close kin to rev-vdW-DF2, and RPBE has no dispersion, which can give a molecule a false barrier to landing. The model has only the film's own surface and buries free carbon only where a quantity says so, so it can miss the decomposition that ends a real window. It assumes that by-products never return, so that an uphill cycle can run, that a dose of Si or B limits itself, and that just one layer of a compound film can react in a cycle, and mixes freely. It also assumes that H and a co-reactant's own species don't crowd the precursor's, though in DFT's layers they do. Many windows rest on that, so a note gives rev-vdW-DF2's value with shared crowding where it differs. Each cycle has its own list of steps, whose choice can change a carbon-bearing precursor's growth hundreds of times, and decide whether there is any. A full layer can jam, since a step's products need their whole size in it, which can give a false lack of growth. Growth can be very sensitive to those sizes: making one residue 7% smaller cut one cycle's a hundredfold, and giving fragments that differ only in H their own sizes, in place of one, moved some onsets by over 200 K, in several functionals alike. Growth counts as the film's where it's near its composition, the precursor doesn't go on depositing with its residues, and no one foreign solid stays favoured, with over one atom a nm² of its foreign elements on the face, through all the doses (in unlimited growth, the precursor's) of the last cycle, or of most of the last ones where they swing. One usually is after some dose, so a real film may be impure. Growth doesn't count as self-limited where a longer dose of the precursor, or of a co-reactant with Al or Zn, was found to raise the deposit steeply, to several layers. All four functionals put every checked deposition from a halide, a carbonyl or RuO4 too far uphill, by about half of its enthalpy's mean size, so a lack of growth, or etching, may be false even where they agree. This model missed our pass mark against published processes (70% of each outcome right, and temperatures within 50 K, better than guessing their median and 75% in order). So did an earlier version, whose cases guided its changes. It ran at its own doses, on flat faces, and is fitted to no case, but wasn't built blind to any. Growth counted, self-limited or not, at any temperature that the paper tried, unless one foreign solid stayed favoured. The figures are rev-vdW-DF2's. Its new cases are too few for a pass. Of 6 processes that grew the metal, it grew it in 3, but all of those are just old cases with one more dose. In 6 that grew an oxide or a nitride, it grew no metal, but nothing else either. For 7 precursors, its temperatures of decomposition were a mean 219 K from the published ones (42% of the absolute temperature; +162 K with its sign), or 120 K (23%; +40 K) if their carbon can become graphite, against 85 K for guessing their median. Many of the published ones are only upper bounds, and one is disputed. On the old cases, which are no test of the changes, it grew the metal in 19 of the 24 that did (RPBE in 4, and rev-vdW-DF2 in 2 if every adsorbate crowds every other), and wrongly in 3 of the 11 that didn't. It was off by 78 K (16%; +58 K) in 18 lowest reported temperatures of growth, against 47 K for guessing, and by 267 K (50%; +255 K) in 8 of decomposition, or 126 K (24%; +37 K) with graphite, against 86 K. Temperatures outside 50 to 650 °C count as those ends, and without graphite 9 of the 15 precursors didn't decompose below 650 °C. Most of the processes that grew the metal burn the ligands of Ru, Rh or Ir, and none confirms the model's growth from a chloride, or of a silicide or an aluminide. The model also missed our pass mark on published processes for Co, Cu, Ni, Pt, W and four nitrides, with no silicide or aluminide among them. They were listed beforehand, but the model was then changed after runs on closely related cycles, and a few weren't calculated. In rev-vdW-DF2 it grew the metal in 13 of 15 that did (7 if every adsorbate crowds every other, and 4 in RPBE), though two of those were only a Cu precursor's own decomposition. The count stayed at 13 until more of nitrogen's steps were added, which made it 14, but that came after these results had been seen, so the gain is no test. It grew the metal in just 2 of 12 more that had been set aside as poorer tests. It grew a conducting nitride in 2 of 10 that did, and only from 450 °C. Of 28 that gave an oxide, another nitride or nothing, it wrongly grew the conductor in 11 (4 with that crowding), and nothing in 14. With O₂ or O₃ as the only co-reactant, all 12 processes of Co, Cu, Ni and W really gave oxides, but it gave the metal in 7. It was off by a mean 122 K (23% of the absolute temperature; +89 K with its sign) in 11 lowest reported temperatures of growth, most of all on the nitrides, against 79 K for guessing their median. In 11 temperatures of decomposition, many only bounds and none on Cu or Ni, it was off by 264 K (51%; +264 K), or 135 K (26%; +84 K) with graphite, against 66 K. Those figures count as 650 °C the 2 that didn't grow below that, and the 7 that didn't decompose (1 with graphite)."], "members": [{"member": "Si2Cl6 and then H2", "note": "None up to 923 K in RPBE. With shared crowding, 798 K. At 300 °C rev-vdW-DF2 favours solid C after NiCp2, by 1.27 eV an atom; and C after Si2Cl6, by 1.04 eV an atom. The model keeps such atoms on top, for another dose to remove, so a real film may be less pure, or that solid. The precursor's carbon has no sink in the model's main runs, so any that stays shuts the face, and limits the growth by assumption. A lack of deposition by the precursor alone, or a window's upper end, is therefore no sign that it's stable. In the other limit, if its carbon can also become graphite with no barrier, which may be too easy, the precursor alone first goes on depositing at 450 °C in rev-vdW-DF2. Only bare C atoms and chains become graphite, so any other fragments can jam the face, and delay that by over 100 K. In rev-vdW-DF2 at 300 to 350 °C a dose converts or removes nearly all of the main solid in the one layer within reach, so with a deeper reach it might go on.", "rev-vdW-DF2": 448.0, "r²SCAN+rVV10": 423.0, "optB88-vdW": 423.0}, {"member": "Si2H6", "note": "None up to 923 K in rev-vdW-DF2, r²SCAN+rVV10, optB88-vdW and RPBE. The precursor's carbon has no sink in the model's main runs, so any that stays shuts the face, and limits the growth by assumption. A lack of deposition by the precursor alone, or a window's upper end, is therefore no sign that it's stable. In the other limit, if its carbon can also become graphite with no barrier, which may be too easy, the precursor alone first goes on depositing at 450 °C in rev-vdW-DF2. Only bare C atoms and chains become graphite, so any other fragments can jam the face, and delay that by over 100 K. Near or below the simulated amounts of Si*, DFT's layers rebuild the face or react, so their saturation is unsure, and a real face may go on reacting."}, {"member": "Si3H8", "note": "None up to 923 K in rev-vdW-DF2, r²SCAN+rVV10, optB88-vdW and RPBE. The precursor's carbon has no sink in the model's main runs, so any that stays shuts the face, and limits the growth by assumption. A lack of deposition by the precursor alone, or a window's upper end, is therefore no sign that it's stable. In the other limit, if its carbon can also become graphite with no barrier, which may be too easy, the precursor alone first goes on depositing at 450 °C in rev-vdW-DF2. Only bare C atoms and chains become graphite, so any other fragments can jam the face, and delay that by over 100 K. Near or below the simulated amounts of Si*, DFT's layers rebuild the face or react, so their saturation is unsure, and a real face may go on reacting."}, {"member": "SiCl4 and then H2", "note": "None up to 923 K in RPBE. With shared crowding, 773 K. At 300 °C rev-vdW-DF2 favours solid C after NiCp2, by 1.28 eV an atom; and C after SiCl4, by 1.05 eV an atom. The model keeps such atoms on top, for another dose to remove, so a real film may be less pure, or that solid. The precursor's carbon has no sink in the model's main runs, so any that stays shuts the face, and limits the growth by assumption. A lack of deposition by the precursor alone, or a window's upper end, is therefore no sign that it's stable. In the other limit, if its carbon can also become graphite with no barrier, which may be too easy, the precursor alone first goes on depositing at 450 °C in rev-vdW-DF2. Only bare C atoms and chains become graphite, so any other fragments can jam the face, and delay that by over 100 K. In rev-vdW-DF2 at 300 to 400 °C a dose converts or removes nearly all of the main solid in the one layer within reach, so with a deeper reach it might go on.", "rev-vdW-DF2": 448.0, "r²SCAN+rVV10": 423.0, "optB88-vdW": 423.0}, {"member": "SiH2Cl2", "note": "None up to 923 K in rev-vdW-DF2, r²SCAN+rVV10, optB88-vdW and RPBE. The precursor's carbon has no sink in the model's main runs, so any that stays shuts the face, and limits the growth by assumption. A lack of deposition by the precursor alone, or a window's upper end, is therefore no sign that it's stable. In the other limit, if its carbon can also become graphite with no barrier, which may be too easy, the precursor alone first goes on depositing at 450 °C in rev-vdW-DF2. Only bare C atoms and chains become graphite, so any other fragments can jam the face, and delay that by over 100 K. "}, {"member": "SiH2I2", "note": "None up to 923 K in rev-vdW-DF2, r²SCAN+rVV10, optB88-vdW and RPBE. The precursor's carbon has no sink in the model's main runs, so any that stays shuts the face, and limits the growth by assumption. A lack of deposition by the precursor alone, or a window's upper end, is therefore no sign that it's stable. In the other limit, if its carbon can also become graphite with no barrier, which may be too easy, the precursor alone first goes on depositing at 450 °C in rev-vdW-DF2. Only bare C atoms and chains become graphite, so any other fragments can jam the face, and delay that by over 100 K. Near or below the simulated amounts of Si*, DFT's layers rebuild the face or react, so their saturation is unsure, and a real face may go on reacting."}, {"member": "SiH3CH3", "note": "None up to 923 K in rev-vdW-DF2, r²SCAN+rVV10, optB88-vdW and RPBE. The precursor's carbon has no sink in the model's main runs, so any that stays shuts the face, and limits the growth by assumption. A lack of deposition by the precursor alone, or a window's upper end, is therefore no sign that it's stable. In the other limit, if its carbon can also become graphite with no barrier, which may be too easy, the precursor alone first goes on depositing at 450 °C in rev-vdW-DF2. Only bare C atoms and chains become graphite, so any other fragments can jam the face, and delay that by over 100 K. Near or below the simulated amounts of Si*, DFT's layers rebuild the face or react, so their saturation is unsure, and a real face may go on reacting."}, {"member": "SiH3Cl", "note": "None up to 923 K in rev-vdW-DF2, r²SCAN+rVV10, optB88-vdW and RPBE. The precursor's carbon has no sink in the model's main runs, so any that stays shuts the face, and limits the growth by assumption. A lack of deposition by the precursor alone, or a window's upper end, is therefore no sign that it's stable. In the other limit, if its carbon can also become graphite with no barrier, which may be too easy, the precursor alone first goes on depositing at 450 °C in rev-vdW-DF2. Only bare C atoms and chains become graphite, so any other fragments can jam the face, and delay that by over 100 K. Near or below the simulated amounts of Si* and SiCl*, DFT's layers rebuild the face or react, so their saturation is unsure, and a real face may go on reacting."}, {"member": "SiH3N(CH3)2", "note": "None up to 923 K in rev-vdW-DF2, r²SCAN+rVV10, optB88-vdW and RPBE. The precursor's carbon has no sink in the model's main runs, so any that stays shuts the face, and limits the growth by assumption. A lack of deposition by the precursor alone, or a window's upper end, is therefore no sign that it's stable. In the other limit, if its carbon can also become graphite with no barrier, which may be too easy, the precursor alone first goes on depositing at 450 °C in rev-vdW-DF2. Only bare C atoms and chains become graphite, so any other fragments can jam the face, and delay that by over 100 K. Near or below the simulated amounts of Si*, DFT's layers rebuild the face or react, so their saturation is unsure, and a real face may go on reacting."}, {"member": "SiH4", "note": "None up to 923 K in rev-vdW-DF2, r²SCAN+rVV10, optB88-vdW and RPBE. The precursor's carbon has no sink in the model's main runs, so any that stays shuts the face, and limits the growth by assumption. A lack of deposition by the precursor alone, or a window's upper end, is therefore no sign that it's stable. In the other limit, if its carbon can also become graphite with no barrier, which may be too easy, the precursor alone first goes on depositing at 450 °C in rev-vdW-DF2. Only bare C atoms and chains become graphite, so any other fragments can jam the face, and delay that by over 100 K. Near or below the simulated amounts of Si*, DFT's layers rebuild the face or react, so their saturation is unsure, and a real face may go on reacting."}, {"member": "SiH4 and then H2", "note": "None up to 923 K in rev-vdW-DF2, r²SCAN+rVV10, optB88-vdW and RPBE. The precursor's carbon has no sink in the model's main runs, so any that stays shuts the face, and limits the growth by assumption. A lack of deposition by the precursor alone, or a window's upper end, is therefore no sign that it's stable. In the other limit, if its carbon can also become graphite with no barrier, which may be too easy, the precursor alone first goes on depositing at 450 °C in rev-vdW-DF2. Only bare C atoms and chains become graphite, so any other fragments can jam the face, and delay that by over 100 K. Near or below the simulated amounts of Si*, DFT's layers rebuild the face or react, so their saturation is unsure, and a real face may go on reacting."}, {"member": "SiHCl3 and then H2", "note": "None up to 923 K in RPBE. With shared crowding, 598 K. At 300 °C rev-vdW-DF2 favours solid C after NiCp2, by 1.28 eV an atom; and C after SiHCl3, by 0.75 eV an atom. The model keeps such atoms on top, for another dose to remove, so a real film may be less pure, or that solid. The precursor's carbon has no sink in the model's main runs, so any that stays shuts the face, and limits the growth by assumption. A lack of deposition by the precursor alone, or a window's upper end, is therefore no sign that it's stable. In the other limit, if its carbon can also become graphite with no barrier, which may be too easy, the precursor alone first goes on depositing at 450 °C in rev-vdW-DF2. Only bare C atoms and chains become graphite, so any other fragments can jam the face, and delay that by over 100 K. At 125 °C in r²SCAN+rVV10 the cycles don't settle, but swing, and their mean is given. Such swings need the model's uniform layer, and may not be real. Up to 400 °C the film is etched as NiCl2 in only some functionals (300 to 400 °C in RPBE), so that may be their error. At 300 °C that gas's vapour pressure is about 1e-2 Pa in rev-vdW-DF2, 1e-7 Pa in r²SCAN+rVV10, 1e-4 Pa in optB88-vdW and 1e8 Pa in RPBE. In rev-vdW-DF2 at 300 to 350 °C a dose converts or removes nearly all of the main solid in the one layer within reach, so with a deeper reach it might go on.", "rev-vdW-DF2": 448.0, "r²SCAN+rVV10": 423.0, "optB88-vdW": 423.0}], "agreement": {"margin": 25.0, "all methods": {"on_each_member's_sign": {"agree": 3, "disagree": 0}, "on_each_pair's_order": {"agree": 0, "disagree": 0, "too_close_to_tell": 3}}, "r²SCAN+rVV10 against rev-vdW-DF2": {"on_each_member's_sign": {"agree": 3, "disagree": 0}, "on_each_pair's_order": {"agree": 0, "disagree": 0, "too_close_to_tell": 3}, "mean_difference": -25.0, "mean_absolute_difference_as_percent_of_the_mean_size": 5.6, "mean_absolute_difference_in_changes_between_members_as_percent_of_their_mean_size": null}, "optB88-vdW against rev-vdW-DF2": {"on_each_member's_sign": {"agree": 3, "disagree": 0}, "on_each_pair's_order": {"agree": 0, "disagree": 0, "too_close_to_tell": 3}, "mean_difference": -25.0, "mean_absolute_difference_as_percent_of_the_mean_size": 5.6, "mean_absolute_difference_in_changes_between_members_as_percent_of_their_mean_size": null}}}, {"quantity": "the width of the film's window of self-limited growth up to 400 °C, in K (25 for each temperature in it)", "methods_and_checks": ["Our own mean-field simulations of thermal ALD on one face of the film, every 25 °C from 50 to 650 °C, with rate constants from plane-wave DFT: rev-vdW-DF2's structures and vibrations, and each functional's single points. Doses are 10 Pa of the precursor for 2 s and 100 Pa of each co-reactant for 10 s. optB88-vdW is close kin to rev-vdW-DF2, and RPBE has no dispersion, which can give a molecule a false barrier to landing. The model has only the film's own surface and buries free carbon only where a quantity says so, so it can miss the decomposition that ends a real window. It assumes that by-products never return, so that an uphill cycle can run, that a dose of Si or B limits itself, and that just one layer of a compound film can react in a cycle, and mixes freely. It also assumes that H and a co-reactant's own species don't crowd the precursor's, though in DFT's layers they do. Many windows rest on that, so a note gives rev-vdW-DF2's value with shared crowding where it differs. Each cycle has its own list of steps, whose choice can change a carbon-bearing precursor's growth hundreds of times, and decide whether there is any. A full layer can jam, since a step's products need their whole size in it, which can give a false lack of growth. Growth can be very sensitive to those sizes: making one residue 7% smaller cut one cycle's a hundredfold, and giving fragments that differ only in H their own sizes, in place of one, moved some onsets by over 200 K, in several functionals alike. Growth counts as the film's where it's near its composition, the precursor doesn't go on depositing with its residues, and no one foreign solid stays favoured, with over one atom a nm² of its foreign elements on the face, through all the doses (in unlimited growth, the precursor's) of the last cycle, or of most of the last ones where they swing. One usually is after some dose, so a real film may be impure. Growth doesn't count as self-limited where a longer dose of the precursor, or of a co-reactant with Al or Zn, was found to raise the deposit steeply, to several layers. All four functionals put every checked deposition from a halide, a carbonyl or RuO4 too far uphill, by about half of its enthalpy's mean size, so a lack of growth, or etching, may be false even where they agree. This model missed our pass mark against published processes (70% of each outcome right, and temperatures within 50 K, better than guessing their median and 75% in order). So did an earlier version, whose cases guided its changes. It ran at its own doses, on flat faces, and is fitted to no case, but wasn't built blind to any. Growth counted, self-limited or not, at any temperature that the paper tried, unless one foreign solid stayed favoured. The figures are rev-vdW-DF2's. Its new cases are too few for a pass. Of 6 processes that grew the metal, it grew it in 3, but all of those are just old cases with one more dose. In 6 that grew an oxide or a nitride, it grew no metal, but nothing else either. For 7 precursors, its temperatures of decomposition were a mean 219 K from the published ones (42% of the absolute temperature; +162 K with its sign), or 120 K (23%; +40 K) if their carbon can become graphite, against 85 K for guessing their median. Many of the published ones are only upper bounds, and one is disputed. On the old cases, which are no test of the changes, it grew the metal in 19 of the 24 that did (RPBE in 4, and rev-vdW-DF2 in 2 if every adsorbate crowds every other), and wrongly in 3 of the 11 that didn't. It was off by 78 K (16%; +58 K) in 18 lowest reported temperatures of growth, against 47 K for guessing, and by 267 K (50%; +255 K) in 8 of decomposition, or 126 K (24%; +37 K) with graphite, against 86 K. Temperatures outside 50 to 650 °C count as those ends, and without graphite 9 of the 15 precursors didn't decompose below 650 °C. Most of the processes that grew the metal burn the ligands of Ru, Rh or Ir, and none confirms the model's growth from a chloride, or of a silicide or an aluminide. The model also missed our pass mark on published processes for Co, Cu, Ni, Pt, W and four nitrides, with no silicide or aluminide among them. They were listed beforehand, but the model was then changed after runs on closely related cycles, and a few weren't calculated. In rev-vdW-DF2 it grew the metal in 13 of 15 that did (7 if every adsorbate crowds every other, and 4 in RPBE), though two of those were only a Cu precursor's own decomposition. The count stayed at 13 until more of nitrogen's steps were added, which made it 14, but that came after these results had been seen, so the gain is no test. It grew the metal in just 2 of 12 more that had been set aside as poorer tests. It grew a conducting nitride in 2 of 10 that did, and only from 450 °C. Of 28 that gave an oxide, another nitride or nothing, it wrongly grew the conductor in 11 (4 with that crowding), and nothing in 14. With O₂ or O₃ as the only co-reactant, all 12 processes of Co, Cu, Ni and W really gave oxides, but it gave the metal in 7. It was off by a mean 122 K (23% of the absolute temperature; +89 K with its sign) in 11 lowest reported temperatures of growth, most of all on the nitrides, against 79 K for guessing their median. In 11 temperatures of decomposition, many only bounds and none on Cu or Ni, it was off by 264 K (51%; +264 K), or 135 K (26%; +84 K) with graphite, against 66 K. Those figures count as 650 °C the 2 that didn't grow below that, and the 7 that didn't decompose (1 with graphite)."], "members": [{"member": "Si2Cl6 and then H2", "note": "With shared crowding, 0 K. At 300 °C rev-vdW-DF2 favours solid C after NiCp2, by 1.27 eV an atom; and C after Si2Cl6, by 1.04 eV an atom. The model keeps such atoms on top, for another dose to remove, so a real film may be less pure, or that solid. The precursor's carbon has no sink in the model's main runs, so any that stays shuts the face, and limits the growth by assumption. A lack of deposition by the precursor alone, or a window's upper end, is therefore no sign that it's stable. In the other limit, if its carbon can also become graphite with no barrier, which may be too easy, the precursor alone first goes on depositing at 450 °C in rev-vdW-DF2. Only bare C atoms and chains become graphite, so any other fragments can jam the face, and delay that by over 100 K. In rev-vdW-DF2 at 300 to 350 °C a dose converts or removes nearly all of the main solid in the one layer within reach, so with a deeper reach it might go on.", "rev-vdW-DF2": 250.0, "r²SCAN+rVV10": 275.0, "optB88-vdW": 275.0, "RPBE": 0.0}, {"member": "Si2H6", "note": "The precursor's carbon has no sink in the model's main runs, so any that stays shuts the face, and limits the growth by assumption. A lack of deposition by the precursor alone, or a window's upper end, is therefore no sign that it's stable. In the other limit, if its carbon can also become graphite with no barrier, which may be too easy, the precursor alone first goes on depositing at 450 °C in rev-vdW-DF2. Only bare C atoms and chains become graphite, so any other fragments can jam the face, and delay that by over 100 K. Near or below the simulated amounts of Si*, DFT's layers rebuild the face or react, so their saturation is unsure, and a real face may go on reacting.", "rev-vdW-DF2": 0.0, "r²SCAN+rVV10": 0.0, "optB88-vdW": 0.0, "RPBE": 0.0}, {"member": "Si3H8", "note": "The precursor's carbon has no sink in the model's main runs, so any that stays shuts the face, and limits the growth by assumption. A lack of deposition by the precursor alone, or a window's upper end, is therefore no sign that it's stable. In the other limit, if its carbon can also become graphite with no barrier, which may be too easy, the precursor alone first goes on depositing at 450 °C in rev-vdW-DF2. Only bare C atoms and chains become graphite, so any other fragments can jam the face, and delay that by over 100 K. Near or below the simulated amounts of Si*, DFT's layers rebuild the face or react, so their saturation is unsure, and a real face may go on reacting.", "rev-vdW-DF2": 0.0, "r²SCAN+rVV10": 0.0, "optB88-vdW": 0.0, "RPBE": 0.0}, {"member": "SiCl4 and then H2", "note": "With shared crowding, 0 K. At 300 °C rev-vdW-DF2 favours solid C after NiCp2, by 1.28 eV an atom; and C after SiCl4, by 1.05 eV an atom. The model keeps such atoms on top, for another dose to remove, so a real film may be less pure, or that solid. The precursor's carbon has no sink in the model's main runs, so any that stays shuts the face, and limits the growth by assumption. A lack of deposition by the precursor alone, or a window's upper end, is therefore no sign that it's stable. In the other limit, if its carbon can also become graphite with no barrier, which may be too easy, the precursor alone first goes on depositing at 450 °C in rev-vdW-DF2. Only bare C atoms and chains become graphite, so any other fragments can jam the face, and delay that by over 100 K. In rev-vdW-DF2 at 300 to 400 °C a dose converts or removes nearly all of the main solid in the one layer within reach, so with a deeper reach it might go on.", "rev-vdW-DF2": 250.0, "r²SCAN+rVV10": 275.0, "optB88-vdW": 275.0, "RPBE": 0.0}, {"member": "SiH2Cl2", "note": "The precursor's carbon has no sink in the model's main runs, so any that stays shuts the face, and limits the growth by assumption. A lack of deposition by the precursor alone, or a window's upper end, is therefore no sign that it's stable. In the other limit, if its carbon can also become graphite with no barrier, which may be too easy, the precursor alone first goes on depositing at 450 °C in rev-vdW-DF2. Only bare C atoms and chains become graphite, so any other fragments can jam the face, and delay that by over 100 K. ", "rev-vdW-DF2": 0.0, "r²SCAN+rVV10": 0.0, "optB88-vdW": 0.0, "RPBE": 0.0}, {"member": "SiH2I2", "note": "The precursor's carbon has no sink in the model's main runs, so any that stays shuts the face, and limits the growth by assumption. A lack of deposition by the precursor alone, or a window's upper end, is therefore no sign that it's stable. In the other limit, if its carbon can also become graphite with no barrier, which may be too easy, the precursor alone first goes on depositing at 450 °C in rev-vdW-DF2. Only bare C atoms and chains become graphite, so any other fragments can jam the face, and delay that by over 100 K. Near or below the simulated amounts of Si*, DFT's layers rebuild the face or react, so their saturation is unsure, and a real face may go on reacting.", "rev-vdW-DF2": 0.0, "r²SCAN+rVV10": 0.0, "optB88-vdW": 0.0, "RPBE": 0.0}, {"member": "SiH3CH3", "note": "The precursor's carbon has no sink in the model's main runs, so any that stays shuts the face, and limits the growth by assumption. A lack of deposition by the precursor alone, or a window's upper end, is therefore no sign that it's stable. In the other limit, if its carbon can also become graphite with no barrier, which may be too easy, the precursor alone first goes on depositing at 450 °C in rev-vdW-DF2. Only bare C atoms and chains become graphite, so any other fragments can jam the face, and delay that by over 100 K. Near or below the simulated amounts of Si*, DFT's layers rebuild the face or react, so their saturation is unsure, and a real face may go on reacting.", "rev-vdW-DF2": 0.0, "r²SCAN+rVV10": 0.0, "optB88-vdW": 0.0, "RPBE": 0.0}, {"member": "SiH3Cl", "note": "The precursor's carbon has no sink in the model's main runs, so any that stays shuts the face, and limits the growth by assumption. A lack of deposition by the precursor alone, or a window's upper end, is therefore no sign that it's stable. In the other limit, if its carbon can also become graphite with no barrier, which may be too easy, the precursor alone first goes on depositing at 450 °C in rev-vdW-DF2. Only bare C atoms and chains become graphite, so any other fragments can jam the face, and delay that by over 100 K. Near or below the simulated amounts of Si* and SiCl*, DFT's layers rebuild the face or react, so their saturation is unsure, and a real face may go on reacting.", "rev-vdW-DF2": 0.0, "r²SCAN+rVV10": 0.0, "optB88-vdW": 0.0, "RPBE": 0.0}, {"member": "SiH3N(CH3)2", "note": "The precursor's carbon has no sink in the model's main runs, so any that stays shuts the face, and limits the growth by assumption. A lack of deposition by the precursor alone, or a window's upper end, is therefore no sign that it's stable. In the other limit, if its carbon can also become graphite with no barrier, which may be too easy, the precursor alone first goes on depositing at 450 °C in rev-vdW-DF2. Only bare C atoms and chains become graphite, so any other fragments can jam the face, and delay that by over 100 K. Near or below the simulated amounts of Si*, DFT's layers rebuild the face or react, so their saturation is unsure, and a real face may go on reacting.", "rev-vdW-DF2": 0.0, "r²SCAN+rVV10": 0.0, "optB88-vdW": 0.0, "RPBE": 0.0}, {"member": "SiH4", "note": "The precursor's carbon has no sink in the model's main runs, so any that stays shuts the face, and limits the growth by assumption. A lack of deposition by the precursor alone, or a window's upper end, is therefore no sign that it's stable. In the other limit, if its carbon can also become graphite with no barrier, which may be too easy, the precursor alone first goes on depositing at 450 °C in rev-vdW-DF2. Only bare C atoms and chains become graphite, so any other fragments can jam the face, and delay that by over 100 K. Near or below the simulated amounts of Si*, DFT's layers rebuild the face or react, so their saturation is unsure, and a real face may go on reacting.", "rev-vdW-DF2": 0.0, "r²SCAN+rVV10": 0.0, "optB88-vdW": 0.0, "RPBE": 0.0}, {"member": "SiH4 and then H2", "note": "The precursor's carbon has no sink in the model's main runs, so any that stays shuts the face, and limits the growth by assumption. A lack of deposition by the precursor alone, or a window's upper end, is therefore no sign that it's stable. In the other limit, if its carbon can also become graphite with no barrier, which may be too easy, the precursor alone first goes on depositing at 450 °C in rev-vdW-DF2. Only bare C atoms and chains become graphite, so any other fragments can jam the face, and delay that by over 100 K. Near or below the simulated amounts of Si*, DFT's layers rebuild the face or react, so their saturation is unsure, and a real face may go on reacting.", "rev-vdW-DF2": 0.0, "r²SCAN+rVV10": 0.0, "optB88-vdW": 0.0, "RPBE": 0.0}, {"member": "SiHCl3 and then H2", "note": "With shared crowding, 100 K. At 300 °C rev-vdW-DF2 favours solid C after NiCp2, by 1.28 eV an atom; and C after SiHCl3, by 0.75 eV an atom. The model keeps such atoms on top, for another dose to remove, so a real film may be less pure, or that solid. The precursor's carbon has no sink in the model's main runs, so any that stays shuts the face, and limits the growth by assumption. A lack of deposition by the precursor alone, or a window's upper end, is therefore no sign that it's stable. In the other limit, if its carbon can also become graphite with no barrier, which may be too easy, the precursor alone first goes on depositing at 450 °C in rev-vdW-DF2. Only bare C atoms and chains become graphite, so any other fragments can jam the face, and delay that by over 100 K. At 125 °C in r²SCAN+rVV10 the cycles don't settle, but swing, and their mean is given. Such swings need the model's uniform layer, and may not be real. Up to 400 °C the film is etched as NiCl2 in only some functionals (300 to 400 °C in RPBE), so that may be their error. At 300 °C that gas's vapour pressure is about 1e-2 Pa in rev-vdW-DF2, 1e-7 Pa in r²SCAN+rVV10, 1e-4 Pa in optB88-vdW and 1e8 Pa in RPBE. In rev-vdW-DF2 at 300 to 350 °C a dose converts or removes nearly all of the main solid in the one layer within reach, so with a deeper reach it might go on.", "rev-vdW-DF2": 250.0, "r²SCAN+rVV10": 100.0, "optB88-vdW": 275.0, "RPBE": 0.0}], "agreement": {"margin": 25.0, "all methods but RPBE": {"on_each_member's_sign": {"agree": 3, "disagree": 0, "too_close_to_tell": 9}, "on_each_pair's_order": {"agree": 27, "disagree": 0, "too_close_to_tell": 39}}, "all methods": {"on_each_member's_sign": {"agree": 0, "disagree": 0, "too_close_to_tell": 12}, "on_each_pair's_order": {"agree": 0, "disagree": 0, "too_close_to_tell": 66}}, "r²SCAN+rVV10 against rev-vdW-DF2": {"on_each_member's_sign": {"agree": 3, "disagree": 0, "too_close_to_tell": 9}, "on_each_pair's_order": {"agree": 27, "disagree": 0, "too_close_to_tell": 39}, "mean_difference": -8.33, "mean_absolute_difference_as_percent_of_the_mean_size": 26.7, "mean_absolute_difference_in_changes_between_members_as_percent_of_their_mean_size": 31.9}, "optB88-vdW against rev-vdW-DF2": {"on_each_member's_sign": {"agree": 3, "disagree": 0, "too_close_to_tell": 9}, "on_each_pair's_order": {"agree": 27, "disagree": 0, "too_close_to_tell": 39}, "mean_difference": 6.25, "mean_absolute_difference_as_percent_of_the_mean_size": 10.0, "mean_absolute_difference_in_changes_between_members_as_percent_of_their_mean_size": 10.0}, "RPBE against rev-vdW-DF2": {"on_each_member's_sign": {"agree": 0, "disagree": 0, "too_close_to_tell": 12}, "on_each_pair's_order": {"agree": 0, "disagree": 0, "too_close_to_tell": 66}, "mean_difference": -62.5, "mean_absolute_difference_as_percent_of_the_mean_size": 100.0, "mean_absolute_difference_in_changes_between_members_as_percent_of_their_mean_size": 100.0}}}]}